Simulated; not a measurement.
{"title": "Diffusion of V through orthorhombic MoN, as an interstitial", "series": ["Guests in orthorhombic MoN, between the sites", "V in conducting nitrides, between the sites"], "method": "Plane-wave PAW DFT in our DFT code, in a neutral periodic cell of the ideal crystal, of fixed size, at 0 K, with no zero-point energy or spin–orbit coupling. The learned potential PET-OMat-S 1.0 proposed starting structures, and gives none of the values. r²SCAN relaxed them with quicker settings: a 2×2×2 k-mesh, a smearing of 0.2 eV, coarser grids, larger cores for a host's late metals, and plane waves that fade out around 390 eV. r²SCAN's energies are single points at those structures, on a 7×7×6 mesh (interpolated from a coarser one) with that cutoff at 510 eV and a search for lower electronic and magnetic states, and are extrapolated from a smearing of 0.1 eV to none. PBEsol, RPBE and optB86b-vdW gave single points on the coarse mesh, with spin only where r²SCAN has moments and with those structures stretched to each one's own lattice, and take r²SCAN's correction for the mesh.", "search": "The potential found 14 forms and tried 62 paths between them. r²SCAN then made 21 relaxations, screened the saddles that could matter by single points, and made 13 climbing-image elastic bands, from bent starts. No saddle's vibrations were calculated. The search lets the guest push out a host atom that stays near, but adds no other defect to the ideal crystal. This is diffusion through the perfect lattice, while in a real film grain boundaries are often much faster.", "definitions": "The migration barrier is the highest saddle of the lowest path found on which the guest can travel without end, over the defect's lowest form. The highest saddle over the guest's own element is the solution energy plus the barrier. The guest comes from body-centred cubic V. A relaxation volume is by how much the defect would swell the crystal at a fixed shape (which the bulk modulus also assumes), and directions are on the conventional cell's three axes.", "known_errors": "Interstitials' barriers in compounds haven't been checked against measurements. In tests, a final mesh 1.6 times as dense moved 9 barriers by 0.01 eV on average (0.4% of their size, and 0.03 eV at most), and 21 vacancies' formation energies by 0.03 eV on average (1.4% of their size, and 0.13 eV at most). Cells of twice the size moved 14 barriers by 0.09 eV on average (3.0% of their size, and 0.39 eV at most), and 12 vacancies' formation energies by 0.07 eV on average (2.3% of their size, and 0.29 eV at most). VASP in our DFT code's place moved 7 barriers by 0.01 eV on average (0.3% of their size, and 0.02 eV at most), and 4 vacancies' formation energies by 0.01 eV on average (0.3% of their size, and 0.02 eV at most). The search can miss a lower path or form. Of 53 routes that a test searched again, twice as hard and with other potentials, 4 ended with a saddle or a resting form over 0.1 eV lower, and 2 with one that much higher, by up to 23% of the barrier. ", "doubts": ["Some of these results are doubtful; see the notes after them."], "host": {"name": "orthorhombic MoN", "structure": "MnP type, a distortion of the NiAs stacking, as a model of the hexagonal δ phase, which is unstable at 0 K in r²SCAN", "space_group": "Pnma (62)", "r²SCAN lattice constants, Å": [5.619, 2.854, 5.016], "r²SCAN bulk modulus, GPa": 355, "supercell": "96 sites, at least 10.24 Å from their images", "formation energy, eV per atom": {"r²SCAN": -0.51, "PBEsol": -0.61, "RPBE": -0.22, "optB86b-vdW": -0.59}, "r²SCAN mean Bader charges, e": {"Mo": 1.48, "N": -1.48}, "r²SCAN chemical potentials, in eV from the pure elements'": {"Mo-rich": {"Mo": 0.0, "N": -1.03}, "N-rich": {"Mo": -1.03, "N": 0.0}}}, "values": {"migration barrier, eV": {"r²SCAN": 2.79, "PBEsol": 3.1, "RPBE": 2.72, "optB86b-vdW": 2.93}, "solution energy, eV": {"r²SCAN": 4.86, "PBEsol": 4.75, "RPBE": 4.6, "optB86b-vdW": 4.65}, "highest saddle over the guest's own element, eV": {"r²SCAN": 7.64, "PBEsol": 7.85, "RPBE": 7.32, "optB86b-vdW": 7.58}, "directions": "That barrier is for travel along [0 1 0] or any equivalent.", "migration barrier within the (0 0 1) plane or any equivalent, eV": {"r²SCAN": 3.01, "PBEsol": 3.29, "RPBE": 2.93, "optB86b-vdW": 3.13}, "migration barrier in all three dimensions, eV": {"r²SCAN": 3.19, "PBEsol": 3.53, "RPBE": 2.98, "optB86b-vdW": 3.34}, "agreement": "r²SCAN, PBEsol, RPBE and optB86b-vdW put the migration barrier from 2.72 to 3.10 eV, a spread of 14% of r²SCAN's value."}, "rates": {"about": "Each is log₁₀ of a rate in s⁻¹, as ν exp(−E/kT) with that functional's energy. ν is 5.8 THz, the frequency in a sine-shaped well of the limiting hop's r²SCAN height, length and mass. That leaves out the entropy and the number of equivalent hops, which can add two or more decades, and an error of 0.1 eV is 0.75 decades at 400 °C.", "one interstitial's passages over the highest saddle": {"100 °C": {"r²SCAN": -24.9, "PBEsol": -29.1, "RPBE": -24.0, "optB86b-vdW": -26.9}, "400 °C": {"r²SCAN": -8.1, "PBEsol": -10.5, "RPBE": -7.6, "optB86b-vdW": -9.2}, "800 °C": {"r²SCAN": -0.3, "PBEsol": -1.8, "RPBE": -0.0, "optB86b-vdW": -1.0}}}, "the lowest form, in r²SCAN": {"form": "The guest lies off the sites, 1.65 Å from the nearest.", "guest's nearest atoms' distances, Å": {"N": [1.87, 1.87, 1.9, 2.23], "Mo": [2.35, 2.35, 2.38, 2.41]}, "guest's Bader charge, e": 1.14, "guest's Bader volume, Å³": 6.9, "guest's moment, μB": 0.0, "relaxation volume, Å³": 15.2, "atoms around the guest (x y z from it, Å)": "N -0.22 -1.59 -0.96; N -0.20 1.61 -0.94; N -0.43 0.01 1.85; N 2.23 0.01 -0.02; Mo 1.23 -1.69 1.08; Mo 1.21 1.72 1.05; Mo 1.22 0.01 -2.05; Mo -1.75 0.01 -1.66; Mo -1.74 -1.56 0.81; Mo -1.74 1.58 0.81; N -3.18 0.01 -0.02; N -0.38 -2.87 1.74; N -0.38 2.90 1.74; N -0.36 0.02 -3.42; Mo 1.12 0.07 3.29"}, "the highest saddle, in r²SCAN": {"on a hop in which": "the guest moves 2.76 Å", "guest's nearest atoms' distances, Å": {"N": [1.88, 1.9, 2.23, 2.42], "Mo": [1.98, 2.33]}, "guest's Bader charge, e": 1.15, "guest's Bader volume, Å³": 7.7, "guest's moment, μB": 0.0, "relaxation volume, Å³": 19.0, "atoms around the guest (x y z from it, Å)": "N -1.61 -0.96 0.12; N 1.38 0.59 1.16; Mo -0.03 1.13 -1.62; N 1.28 -0.86 -1.61; Mo -0.22 -0.96 2.11; N -1.36 2.00 0.10; Mo -0.17 -2.39 -0.87; N 1.16 -2.28 0.91; Mo 2.68 0.49 -0.58; Mo -0.15 2.05 1.90; Mo -2.90 0.65 -0.64; N 1.71 2.09 -1.54; N -1.63 0.58 2.63; N -1.80 0.59 -2.56; Mo 2.68 -0.96 1.67; Mo -0.20 -0.98 -3.23"}, "path": {"about": "Energies here are r²SCAN's with the quicker settings, over form A, which is the lowest with the final ones. These hops can be repeated without end, and each round advances the guest by 1.43 Å along [0 1 0] on average.", "forms": {"A": {"energy, eV": 0.0, "form": "The guest lies off the sites, 1.65 Å from the nearest."}}, "hops": [{"from": "A", "to": "A", "in which": "the guest moves 2.76 Å", "top, eV": 2.74}]}, "notes_on_the_results": {"doubts": ["With the quicker settings the perfect supercell distorts by itself, and gains 0.07 eV. Its defects may distort it differently, so their energies are uncertain by about that much."]}, "run_times": ["r²SCAN relaxation of the perfect supercell, in our DFT code (96 atoms): 48 s on 16 vCPUs (AMD EPYC).", "r²SCAN single points at the full cutoff, on the fine mesh with a search for lower electronic states, and on the coarse mesh, in our DFT code (96 atoms): 607 s on 16 vCPUs (AMD EPYC).", "single points in PBEsol, RPBE, optB86b-vdW, in our DFT code (96 atoms): 63 s on 8 vCPUs (AMD EPYC).", "relaxations of a reference crystal or molecule in each functional, in our DFT code, 8 runs (1 to 8 atoms): 6 to 66 s each on 8 vCPUs (AMD EPYC).", "a search for forms and paths with the learned potential PET-OMat-S 1.0, which only proposes structures (97 atoms): 714 s on 8 vCPUs (Intel Xeon).", "a stretch of the search for the lowest path, which is many r²SCAN relaxations and elastic bands, in our DFT code (97 atoms): 406 s on one H100.", "r²SCAN single points at the full cutoff, on the fine mesh with a search for lower electronic states, and on the coarse mesh, in our DFT code, 4 runs (97 atoms): 31 to 33 s each on one H100.", "single points in PBEsol, RPBE, optB86b-vdW, in our DFT code (97 atoms): 21 s on one H100."]}